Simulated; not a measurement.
{"formula": "CaCm2H8", "space_group": "Immm", "property": "Bader charges", "method": {"name": "r²SCAN, with Bader's analysis of the density", "program": "our DFT code", "known_error": "In our tests on over 100 crystals, our DFT code's and VASP's mean charges of an element differed by 0.01 e in the median, and by about 0.3 e at most, in perchlorates, where our DFT code's match a calculation with all the electrons."}, "notes": ["Sites are numbered by element in the order of the structure's list, and are given only where an element's atoms differ by 0.05 e or more.", "A Bader charge is not an oxidation state: in a salt it's usually smaller, and in an alloy it also counts how the atoms share the space.", "Our own script averages the atoms' charges, and gives any maximum of the density on a bond between two like atoms of a non-metal or metalloid to those atoms.", "The values leave out spin–orbit coupling.", "The remaining notes are on the crystal's structure and ground state.", "Nearly all the compounds of Cm from which the hull is built are copies of like elements' compounds, so a missing competing phase is likelier than usual.", "r²SCAN can choose the wrong magnetic order, or give one to a crystal that really has none."], "values": {"mean_charges_e": {"Ca": 1.49, "Cm": 1.75, "H": -0.62}, "charges_of_unlike_sites_e": {"H1": -0.66, "H2": -0.57, "H3": -0.63}, "mean_basin_volumes_Å3": {"Ca": 12.7, "Cm": 18.2, "H": 7.9}}, "structure": {"cell": {"a": 3.798, "b": 5.228, "c": 11.352}, "sites": [["Ca", "2a", 0, 0, 0], ["Cm", "4i", 0, 0, 0.323], ["H", "4h", 0, 0.2221, 0.5], ["H", "4j", 0.5, 0, 0.1826], ["H", "8l", 0, 0.2697, 0.154]], "relaxed_in": "r²SCAN", "starting_structure": "a guess, made by putting other elements into another crystal's structure, with its cell estimated from like compounds, by learned potentials and a fit to DFT's volumes"}, "ground_state": {"method": "r²SCAN", "program": "our DFT code", "energy_above_hull_meV_per_atom": 7, "magnetic_order": "antiferromagnetic"}, "notes_on_the_results": {"notes": ["The remaining notes are on the crystal's structure and ground state.", "At its size, the gap in r²SCAN is typically 20 to 40% too narrow, by our tests, and can be under half the real one."]}, "run_times": {"this_property": ["Our DFT code, r²SCAN single point with Bader charges (22 atoms, 160 k-points, spin-polarised): 13 s on 16 vCPUs (Intel Xeon)."]}}